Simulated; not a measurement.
{"series": "Single impacts of Cl at 5 eV on Si(100)-(2×1), with one Br on each dimer atom, along the normal", "what_changes": "the aim", "about": "These values are gathered from the members' own records, and the series may have further members that aren't given here. A pair of members is compared in the methods that have both. The methods disagree on it if two put it in opposite orders, each by more than any stated margin, and it's otherwise too close to tell if one is within that margin. Signs are counted likewise. A percentage is null where the mean size is within the margin. Agreement between methods doesn't show that they're right.", "quantities": [{"quantity": "the share of its energy that the projectile takes away, in %", "methods_and_checks": ["Each value is from one trajectory of a neutral atom into a slab at rest, by Born–Oppenheimer dynamics in VASP in the functional that is named. It hasn't been checked against measurements. The periodic cells are small, which can change what leaves and the damage. Such cells were tested against much larger ones with Ar, on a learned potential. Where either cell lost an atom off its top, both lost as many in about 70%. The counts of broken bonds differed by 28% of their mean. Bonds are judged by distance."], "members": [{"member": "a point 0.1 Å from the highest Si atom", "note": "In r²SCAN: The Cl is reflected, and keeps 1.24 eV (24.7% of its energy). Nothing else leaves within 486 fs. No bond is left broken or new.", "r²SCAN": 24.7}, {"member": "point 1 of an evenly scattered sequence", "note": "In r²SCAN: The Cl is reflected, and keeps 1.36 eV (27.2% of its energy). Nothing else leaves within 483 fs. No bond is left broken or new.", "r²SCAN": 27.2}]}, {"quantity": "the projectile's greatest depth beneath the host's highest atom, in Å", "methods_and_checks": ["Each value is from one trajectory of a neutral atom into a slab at rest, by Born–Oppenheimer dynamics in VASP in the functional that is named. It hasn't been checked against measurements."], "members": [{"member": "a point 0.1 Å from the highest Si atom", "r²SCAN": -3.56}, {"member": "point 1 of an evenly scattered sequence", "r²SCAN": -3.42}]}, {"quantity": "the greatest kinetic energy of any of the slab's atoms, in eV", "methods_and_checks": ["Each value is from one trajectory of a neutral atom into a slab at rest, by Born–Oppenheimer dynamics in VASP in the functional that is named. It hasn't been checked against measurements."], "members": [{"member": "a point 0.1 Å from the highest Si atom", "r²SCAN": 2.82}, {"member": "point 1 of an evenly scattered sequence", "r²SCAN": 2.5}]}, {"quantity": "the potential energy at the step with the greatest force on the projectile, in eV", "methods_and_checks": ["Single points in VASP on structures from one r²SCAN trajectory for each member, counted from the slab at rest and the projectile far away. All the methods share those structures, and what an impact leaves is partly chance, so their agreement doesn't make a jump between members a trend. No such energy has been checked against a measurement."], "members": [{"member": "a point 0.1 Å from the highest Si atom", "r²SCAN": 2.95, "r²SCAN+rVV10": 2.84, "PBEsol": 2.26, "RPBE": 3.08}, {"member": "point 1 of an evenly scattered sequence", "r²SCAN": 2.68, "r²SCAN+rVV10": 2.56, "PBEsol": 1.98, "RPBE": 2.82}], "agreement": {"margin": 0.2, "all methods": {"on_each_member's_sign": {"agree": 2, "disagree": 0}, "on_each_pair's_order": {"agree": 1, "disagree": 0}}, "r²SCAN+rVV10 against r²SCAN": {"on_each_member's_sign": {"agree": 2, "disagree": 0}, "on_each_pair's_order": {"agree": 1, "disagree": 0}, "mean_difference": -0.115, "mean_absolute_difference_as_percent_of_the_mean_size": 4.1, "mean_absolute_difference_in_changes_between_members_as_percent_of_their_mean_size": 3.7}, "PBEsol against r²SCAN": {"on_each_member's_sign": {"agree": 2, "disagree": 0}, "on_each_pair's_order": {"agree": 1, "disagree": 0}, "mean_difference": -0.695, "mean_absolute_difference_as_percent_of_the_mean_size": 24.7, "mean_absolute_difference_in_changes_between_members_as_percent_of_their_mean_size": 3.7}, "RPBE against r²SCAN": {"on_each_member's_sign": {"agree": 2, "disagree": 0}, "on_each_pair's_order": {"agree": 1, "disagree": 0}, "mean_difference": 0.135, "mean_absolute_difference_as_percent_of_the_mean_size": 4.8, "mean_absolute_difference_in_changes_between_members_as_percent_of_their_mean_size": 3.7}}}]}